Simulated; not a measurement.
{"formula": "CrFe4Co10Ge5", "space_group": "R-3m", "property": "magnetic ground state among collinear orders", "method": {"name": "r²SCAN", "program": "dft", "known_error": "On metals of V to Ni other than oxides and halides in our tests, it told rightly whether a magnet has a net moment or is an antiferromagnet in 82 of 96, made strong magnets' net moments 14% too large on average, and gave moments to 13 of 22 that have no magnetic order. Its competing phases and elements may have used any of our builds. Put on one zero, their energies agreed within 0.13 meV per atom in nine of ten, but about one magnetic run in fifty ended in another state."}, "notes": ["The moments are spins alone, and a site's is that within a sphere whose radius is about 0.4 of its atom's shortest bond.", "A label such as Fe1 counts that element's sites, in the structure's order.", "The polarisation is averaged over about 0.1 eV.", "r²SCAN can give a metal moments that are too large, or that the real one lacks, and can choose the wrong order."], "caution": "Some of these results are doubtful; see the notes after them.", "structure": {"cell": {"a": 4.029, "c": 49.355}, "sites": [["Cr", "3a", 0, 0, 0], ["Fe", "6c", 0, 0, 0.2001], ["Fe", "6c", 0, 0, 0.4], ["Co", "6c", 0, 0, 0.0508], ["Co", "6c", 0, 0, 0.15], ["Co", "6c", 0, 0, 0.2499], ["Co", "6c", 0, 0, 0.3509], ["Co", "6c", 0, 0, 0.4501], ["Ge", "3b", 0, 0, 0.5], ["Ge", "6c", 0, 0, 0.1001], ["Ge", "6c", 0, 0, 0.301]], "relaxed_in": "r²SCAN", "starting_structure": "a guess, made by putting other elements into another crystal's structure, and relaxing or resizing it with learned potentials"}, "values": {"magnetic_order": "ferromagnetic", "kind_of_order_is_decided_in_this_method": true, "net_moment_μB_per_formula_unit": 28.0, "magnetisation_T": 1.41, "site_moments_μB": {"Cr": 2.44, "Fe1": 3.1, "Fe2": 3.07, "Co1": 1.41, "Co2": 1.5, "Co3": 1.5, "Co4": 1.18, "Co5": 1.51}, "spin_polarisation_at_fermi_level_percent": 100, "whole_band_gap_of_the_insulating_spin_eV": 0.78, "list_of_orders": [{"order": "parallel spins", "energy_meV_per_magnetic_atom": 0}, {"order": "spins opposed in none of the Co4–Fe2 pairs at 2.42 Å, none of the Co3–Fe1 pairs at 2.46 Å, 1/4 of the Co2–Fe1 pairs at 2.47 Å and none of the Co4–Cr pairs at 2.48 Å", "energy_meV_per_magnetic_atom": 33}, {"order": "Cr opposed to Fe and Co (spins opposed in none of the Co4–Fe2 pairs at 2.42 Å, none of the Co3–Fe1 pairs at 2.46 Å, none of the Co2–Fe1 pairs at 2.47 Å and all of the Co4–Cr pairs at 2.48 Å)", "energy_meV_per_magnetic_atom": 49}, {"order": "spins opposed in all of the Co4–Fe2 pairs at 2.42 Å, none of the Co3–Fe1 pairs at 2.46 Å, none of the Co2–Fe1 pairs at 2.47 Å and none of the Co4–Cr pairs at 2.48 Å", "energy_meV_per_magnetic_atom": 73}]}, "ground_state": {"method": "r²SCAN", "program": "dft", "energy_above_hull_meV_per_atom": 0}, "notes_on_the_results": {"notes": ["By their coarse meshes of k-points, the list's energies can be several meV off.", "This is the lowest state found from 52 collinear starts. The list's distances and energies, per Cr or Fe or Co atom, are from rougher runs with fewer k-points, on the structure relaxed from parallel spins. With the two compared states relaxed and with the full k-points, the best other state lies 31 meV per Cr or Fe or Co atom higher. The list leaves out further states, from +69 up.", "It is a half-metal, with its gap in the minority spin."]}}